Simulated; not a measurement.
{"series": "Core-level shifts of the host's atoms around a guest on a site of O next to Ga on a site of In in bixbyite In₂O₃", "what_changes": "the guest and the charge, and with them at times the shape or the kind of site", "about": "These values are gathered from the members' own records, and the series may have further members that aren't given here. A pair of members is compared in the methods that have both. The methods disagree on it if two put it in opposite orders, each by more than any stated margin, and it's otherwise too close to tell if one is within that margin. Signs are counted likewise. A percentage is null where the mean size is within the margin. Agreement between methods doesn't show that they're right.", "quantities": [{"quantity": "the O 1s shift of any O that is bonded to H, or else of the defect's own O, or else of the one whose bonds it changes most, or if our count of bonds finds none, of the one within 5.5 Å that has the largest initial-state shift, against its own site in the perfect crystal (or, if it's on none, the mean of the sites), in eV", "methods_and_checks": ["Each is a ΔSCF shift in VASP, with a whole core hole, on r²SCAN's structure in a cell of 160 sites, and is positive for a higher binding energy. A small v is a vacancy. This method missed its lab check: r²SCAN's shifts of hosts' atoms were a mean 56% off those measured for the same bonds at surfaces, at interfaces and in films, mostly too large at charged defects and too small at neutral ones, and its shifts of guests were 89% off. That of Si–H in silicon had the wrong sign, and no metal's line was checked."], "members": [{"member": "C_O–Ga_In(+2)", "note": "The O is on or near a site of its own, 1.3 Å from the nearest part of the defect, and has 1 C at 1.28 Å and 2 In at 2.26 to 2.40 Å. The site of In that holds Ga is of kind 2 of 2, which has 6 O at 2.13 to 2.23 Å in the perfect crystal. With the hole the far atoms feel only part of the charge that they do of a hole in the perfect crystal (54% in r²SCAN, 59% in HSE06 and 60% in PBEsol). So some charge may have fallen towards that hole, or another final state may lie close by, and this shift is less sure.", "r²SCAN": 3.08, "HSE06": 3.11, "PBEsol": 3.03}, {"member": "F_O–Ga_In(+1)", "note": "The O is on or near a site of its own, 2.0 Å from the nearest part of the defect, and has 1 Ga at 2.00 Å and 3 In at 2.22 to 2.30 Å. The site of In that holds Ga is of kind 2 of 2, which has 6 O at 2.13 to 2.23 Å in the perfect crystal.", "r²SCAN": 0.57, "HSE06": 0.57, "PBEsol": 0.54}], "agreement": {"margin": 0.1, "all methods": {"on_each_member's_sign": {"agree": 2, "disagree": 0}, "on_each_pair's_order": {"agree": 1, "disagree": 0}}, "HSE06 against r²SCAN": {"on_each_member's_sign": {"agree": 2, "disagree": 0}, "on_each_pair's_order": {"agree": 1, "disagree": 0}, "mean_difference": 0.015, "mean_absolute_difference_as_percent_of_the_mean_size": 0.8, "mean_absolute_difference_in_changes_between_members_as_percent_of_their_mean_size": 1.2}, "PBEsol against r²SCAN": {"on_each_member's_sign": {"agree": 2, "disagree": 0}, "on_each_pair's_order": {"agree": 1, "disagree": 0}, "mean_difference": -0.04, "mean_absolute_difference_as_percent_of_the_mean_size": 2.2, "mean_absolute_difference_in_changes_between_members_as_percent_of_their_mean_size": 0.8}}}]}